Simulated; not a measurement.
{"material": "F-43m InSb(100) on Fm-3m LaP(100)", "family": "junctions of semiconductors and insulators", "design": {"substrate": "LaP", "film": "InSb", "fit": 1}, "method": "One abrupt interface between two stoichiometric slabs in vacuum, at 0 K, with the film strained to the substrate. Indices are on the axes of each space group's standard setting. Each crystal was relaxed beforehand in r²SCAN+rVV10 in VASP. The learned potential PET-MAD ranked its faces and endings, and with D3 chose the arrangement, and but for magnetic metals and some other magnets set the film's thinning and inner displacements and each slab's far face, which DFT holds as they are. r²SCAN+rVV10 in our DFT code (PAW, 480 eV, dipole correction) relaxed up to 6 Å on each side of the interface, and the same atoms of each slab alone, for up to three pairs of endings. The values are those of the pair with the highest work of separation less the cost of its two cuts, which is the potential's less what the bare slabs gain in DFT. Band edges are those of the unstrained bulk crystals in HSE06, plus any spin–orbit shift from r²SCAN in VASP, lined up by the atoms' potentials in each slab's middle, and followed to the interface along any field there.", "check_against_measurements": {"summary": "The valence offsets were compared with published measurements on 103 pairs, whatever face was measured, and the conduction offsets on 40, many of them derived from measured gaps. They were 0.91 and 0.93 eV off (root mean square). Half of the valence offsets were within 0.38 eV, but 19 missed by over 1 eV, and the worst by 3.9 eV. Sorted afterwards, those with a face that is said to be made neutral by a partly filled plane, or with a warning of a field, did no better than predicting no change, and those with a gap of over 6 eV were about 1.2 eV off. The work and the dipole are unchecked. About a fifth of the library was added after this comparison: most of its magnets, ordered alloys and semimetals, every crystal of over 24 atoms, and those with Pr, Nd or a noble gas.", "properties": {"valence offset": {"bar": "missed, with a mean error in a change of 0.92 eV, against a bar of 0.35 and 1.76 for predicting no change", "least_change_taken_as_resolved": "0.95 eV"}, "conduction offset": {"bar": "missed, with a mean error in a change of 0.70 eV, against a bar of 0.35 and 1.42 for predicting no change", "least_change_taken_as_resolved": "0.95 eV"}}}, "known_limit": "Our DFT code often warns that a k-mesh, which is shifted off Γ, lacks the crystal's symmetry. For 107 bulk crystals with that warning, the HSE06 gaps were within 0.1 eV of VASP's. Its effect on the slabs is untested.", "warnings": ["Nothing tests how far the two crystals would react in time, or whether this interface could be grown. Other faces, endings or oxygen contents can give very different values."], "caution": "Some of these results are doubtful; see the notes after them.", "substrate": {"formula": "LaP", "space_group": "Fm-3m", "lattice_lengths_A": [6.05, 6.05, 6.05], "face": "(100)", "cells_in_the_ending": 1, "outer_planes_before_relaxing": "LaP, LaP at 3.0 Å", "on_the_relaxed_bare_face": "each element's outermost atom lies at a depth of 0.0 Å for P and 0.0 Å for La", "hse06_gap_eV": 0.07, "r2scan_rvv10_gap_without_spin_orbit_coupling_eV": 0.05, "spin_orbit_coupling_included": true, "bare_ionisation_energy_eV": 3.99, "bare_electron_affinity_eV": 3.91}, "film": {"formula": "InSb", "space_group": "F-43m", "lattice_lengths_A": [6.528, 6.528, 6.528], "face": "(100)", "cells_in_the_ending": 2, "outer_planes_before_relaxing": "Sb, In₂ at 1.6 Å", "on_the_relaxed_bare_face": "each element's outermost atom lies at a depth of 0.0 Å for Sb and 1.9 Å for In", "note": "The lattice lengths are the unstrained crystal's, and the bare levels the strained film's.", "hse06_gap_eV": 0.09, "r2scan_rvv10_gap_without_spin_orbit_coupling_eV": 0.09, "spin_orbit_coupling_included": true, "bare_ionisation_energy_eV": 4.75, "bare_electron_affinity_eV": 4.66}, "fit": "4 cells of InSb(100) on 5 of LaP(100), with [01-1] along [01-3], in 91.5 Å² and 136 atoms; the film is strained by +3.6% and +3.6% in the plane and −4.2% along its normal", "values": {"valence_offset_eV": 0.41, "conduction_offset_eV": 0.43, "work_of_separation_J_per_m2": 0.92, "shortest_distance_across_A": 2.46, "interface_dipole_eV": 1.18, "alignment": "a broken gap (type III), with the lower conduction edge in LaP and the higher valence edge in InSb"}, "standard_errors": {"valence_offset_eV": 0.2, "conduction_offset_eV": 0.2, "interface_dipole_eV": 0.2}, "definitions": {"valence_offset_eV": "The film's valence edge less the substrate's.", "conduction_offset_eV": "The film's conduction edge less the substrate's.", "work_of_separation_J_per_m2": "The energy to part the interface into two relaxed slabs, with the film still strained.", "shortest_distance_across_A": "The shortest distance between an atom of the substrate and one of the film.", "interface_dipole_eV": "How far joining raises the film's levels against the substrate's, from where a common vacuum level puts them.", "standard_errors": "Rough allowances for tied endings, a field in a slab, charge in r²SCAN's bands or a semimetal's gap on the k-mesh. They aren't statistical, and leave out the method's own error."}, "search": ["the learned potential PET-MAD, with D3's dispersion, relaxed 32 placings of 2 pairs of endings, and has a work of separation of 0.87 J/m² for this one", "LaP ends, before relaxing and in one cell of its face, in LaP, LaP at 3.0 Å", "InSb(100) is made neutral by a partly filled outer plane, and ends, before relaxing and in 2 cells of its face, in Sb, In₂ at 1.6 Å"], "other_endings": ["in the same DFT with InSb ending in In, Sb₂ at 1.6 Å, which ranks 0.11 J/m² behind: valence offset +0.32 eV, conduction offset +0.34 eV, dipole +0.87 eV and work of separation 0.66 J/m², with a bare ionisation energy of 4.54 eV for InSb and In–P nearest across (its joined cell's furthest atom, of In, moved 0.94 Å; less sure, for charge in r²SCAN's own bands and a rearranged bare slab)"], "bonding": "shortest distance across 2.46 Å (Sb–P, the film's atom first); contacts within 1.17 times their covalent radii and 0.7 Å of both atoms' shortest: Sb–P 2.2 per nm² at 2.46–2.48 Å, In–P 2.2 per nm² at 2.67–2.71 Å, In–La 2.2 per nm² at 3.23–3.51 Å", "structure": {"cell_A": [[4.278, 8.556, 0.0], [-8.556, 4.278, 0.0], [0.0, 0.0, 60.48]], "symbols": "La P La P La P La P La P La P La P La P La P La P La P La P La P La P La P La P La P La P La P La P La P La P La P La P La P La P La P La P La P La P La P La P La P La P La P La P La P La P La P La P Sb In In Sb Sb In In Sb Sb In In Sb Sb In In Sb Sb In In Sb Sb In In Sb Sb In In Sb Sb In In Sb Sb In In Sb Sb In In Sb Sb In In Sb Sb In In Sb Sb In In Sb Sb In In Sb", "substrate_atoms": 80, "positions_from_the_learned_potential_A": [[-2.14, 6.43, 7.96], [-4.28, 4.29, 7.91], [-4.28, 4.29, 10.9], [-2.14, 6.42, 10.87], [-2.14, 6.42, 13.88], [-4.28, 4.28, 13.88], [-4.28, 4.28, 16.91], [-2.14, 6.42, 16.91], [-2.14, 6.42, 19.93], [-4.28, 4.28, 19.93], [-4.28, 4.28, 22.96], [-2.14, 6.42, 22.96], [-2.14, 6.4, 25.95], [-4.29, 4.29, 26.02], [-4.33, 4.22, 28.95], [-2.11, 6.36, 29.28], [-2.14, 10.71, 7.96], [-4.28, 8.56, 7.91], [-4.28, 8.56, 10.9], [-2.14, 10.7, 10.87], [-2.14, 10.69, 13.88], [-4.28, 8.56, 13.88], [-4.28, 8.56, 16.91], [-2.14, 10.69, 16.91], [-2.14, 10.69, 19.93], [-4.28, 8.56, 19.93], [-4.28, 8.56, 22.96], [-2.14, 10.69, 22.96], [-2.14, 10.68, 25.96], [-4.27, 8.52, 26.08], [-4.24, 8.62, 29.07], [-2.14, 10.69, 28.95], [-6.41, 6.43, 7.96], [-0.0, 0.01, 7.91], [0.0, 0.01, 10.9], [-6.42, 6.42, 10.87], [-6.42, 6.42, 13.88], [0.0, 0.0, 13.88], [0.0, 0.0, 16.91], [-6.42, 6.42, 16.91], [-6.42, 6.42, 19.93], [0.0, 0.0, 19.93], [0.0, 0.0, 22.96], [-6.42, 6.42, 22.96], [-6.42, 6.42, 25.95], [-8.54, 4.29, 25.98], [-4.28, 12.83, 28.94], [-6.42, 6.46, 29.11], [2.14, 6.43, 7.96], [-0.0, 4.29, 7.91], [0.0, 4.29, 10.9], [2.13, 6.42, 10.87], [2.14, 6.42, 13.88], [0.0, 4.28, 13.88], [0.0, 4.28, 16.91], [2.14, 6.42, 16.91], [2.14, 6.42, 19.93], [0.0, 4.28, 19.93], [0.0, 4.28, 22.96], [2.14, 6.42, 22.96], [2.15, 6.4, 25.84], [-0.0, 4.27, 26.02], [0.03, 4.27, 28.97], [2.17, 6.4, 28.58], [-2.14, 2.15, 7.96], [-0.0, 8.56, 7.91], [0.0, 8.56, 10.9], [-2.14, 2.14, 10.87], [-2.14, 2.14, 13.88], [0.0, 8.56, 13.88], [0.0, 8.56, 16.91], [-2.14, 2.14, 16.91], [-2.14, 2.14, 19.93], [0.0, 8.56, 19.93], [0.0, 8.56, 22.96], [-2.14, 2.14, 22.96], [-2.14, 2.13, 25.84], [-0.02, 8.53, 25.97], [0.02, 8.57, 28.95], [-2.15, 2.15, 28.61], [-0.03, 3.85, 52.57], [-1.5, 4.87, 50.5], [-6.88, 7.55, 50.5], [-7.39, 5.13, 49.07], [-5.27, 9.42, 49.07], [-3.15, 8.29, 47.49], [1.15, 6.19, 47.47], [0.07, 4.03, 45.93], [-4.2, 6.17, 45.93], [-2.06, 5.1, 44.37], [-6.34, 7.24, 44.37], [-7.41, 5.1, 42.81], [-5.27, 9.38, 42.81], [-1.0, 1.89, 41.24], [1.14, 6.17, 41.24], [0.07, 4.03, 39.68], [-4.2, 6.17, 39.68], [-2.06, 5.1, 38.12], [-6.34, 7.24, 38.12], [-7.41, 5.1, 36.55], [-5.27, 9.38, 36.55], [-0.87, 2.22, 35.06], [-5.27, 3.98, 34.96], [0.19, 4.13, 33.12], [-4.36, 6.16, 33.24], [-2.18, 5.2, 31.7], [-6.88, 6.17, 31.69], [2.22, 6.54, 31.03], [-2.17, 10.26, 52.57], [-3.64, 11.28, 50.5], [-0.46, 9.69, 50.5], [-0.97, 7.27, 49.07], [-3.13, 3.0, 49.07], [-1.01, 1.87, 47.49], [-5.27, 4.06, 47.47], [-2.06, 10.45, 45.93], [2.21, 8.31, 45.93], [-4.2, 11.52, 44.37], [0.07, 9.38, 44.37], [-1.0, 7.24, 42.81], [-3.13, 2.96, 42.81], [-3.13, 8.31, 41.24], [-5.27, 4.03, 41.24], [-2.06, 10.45, 39.68], [2.21, 8.31, 39.68], [-4.2, 11.52, 38.12], [0.07, 9.38, 38.12], [-1.0, 7.24, 36.55], [-3.13, 2.96, 36.55], [-3.18, 8.29, 34.95], [1.12, 6.05, 35.06], [-2.08, 10.39, 33.39], [2.29, 8.39, 34.05], [-4.04, 12.2, 32.34], [0.17, 8.91, 32.26], [-2.27, 2.31, 31.05]], "relaxed_positions_A": [[-2.14, 6.43, 7.96], [-4.28, 4.29, 7.91], [-4.28, 4.29, 10.9], [-2.14, 6.42, 10.87], [-2.14, 6.42, 13.88], [-4.28, 4.28, 13.88], [-4.28, 4.28, 16.91], [-2.14, 6.42, 16.91], [-2.14, 6.42, 19.93], [-4.28, 4.28, 19.93], [-4.28, 4.28, 22.96], [-2.14, 6.42, 22.96], [-2.14, 6.4, 26.01], [-4.28, 4.28, 26.03], [-4.31, 4.17, 29.0], [-2.11, 6.32, 29.19], [-2.14, 10.71, 7.96], [-4.28, 8.56, 7.91], [-4.28, 8.56, 10.9], [-2.14, 10.7, 10.87], [-2.14, 10.69, 13.88], [-4.28, 8.56, 13.88], [-4.28, 8.56, 16.91], [-2.14, 10.69, 16.91], [-2.14, 10.69, 19.93], [-4.28, 8.56, 19.93], [-4.28, 8.56, 22.96], [-2.14, 10.69, 22.96], [-2.13, 10.66, 25.99], [-4.26, 8.5, 26.05], [-4.22, 8.58, 29.09], [-2.13, 10.67, 28.95], [-6.41, 6.43, 7.96], [-0.0, 0.01, 7.91], [0.0, 0.01, 10.9], [-6.42, 6.42, 10.87], [-6.42, 6.42, 13.88], [0.0, 0.0, 13.88], [0.0, 0.0, 16.91], [-6.42, 6.42, 16.91], [-6.42, 6.42, 19.93], [0.0, 0.0, 19.93], [0.0, 0.0, 22.96], [-6.42, 6.42, 22.96], [-6.41, 6.4, 25.99], [-8.54, 4.27, 25.98], [-4.26, 12.78, 28.98], [-6.41, 6.42, 29.13], [2.14, 6.43, 7.96], [-0.0, 4.29, 7.91], [0.0, 4.29, 10.9], [2.13, 6.42, 10.87], [2.14, 6.42, 13.88], [0.0, 4.28, 13.88], [0.0, 4.28, 16.91], [2.14, 6.42, 16.91], [2.14, 6.42, 19.93], [0.0, 4.28, 19.93], [0.0, 4.28, 22.96], [2.14, 6.42, 22.96], [2.16, 6.39, 25.88], [0.0, 4.25, 26.02], [0.03, 4.24, 29.0], [2.2, 6.34, 28.62], [-2.14, 2.15, 7.96], [-0.0, 8.56, 7.91], [0.0, 8.56, 10.9], [-2.14, 2.14, 10.87], [-2.14, 2.14, 13.88], [0.0, 8.56, 13.88], [0.0, 8.56, 16.91], [-2.14, 2.14, 16.91], [-2.14, 2.14, 19.93], [0.0, 8.56, 19.93], [0.0, 8.56, 22.96], [-2.14, 2.14, 22.96], [-2.14, 2.11, 25.89], [-0.03, 8.51, 25.96], [0.08, 8.51, 28.97], [-2.12, 2.12, 28.66], [-0.03, 4.01, 52.67], [-1.51, 5.03, 50.6], [-6.89, 7.72, 50.6], [-7.4, 5.29, 49.17], [-5.28, 9.58, 49.17], [-3.16, 8.45, 47.59], [1.14, 6.36, 47.58], [0.07, 4.2, 46.03], [-4.21, 6.34, 46.03], [-2.07, 5.27, 44.47], [-6.35, 7.41, 44.47], [-7.42, 5.27, 42.91], [-5.28, 9.54, 42.91], [-1.0, 2.06, 41.34], [1.14, 6.34, 41.34], [0.07, 4.2, 39.78], [-4.21, 6.34, 39.78], [-2.07, 5.27, 38.22], [-6.35, 7.41, 38.22], [-7.42, 5.27, 36.66], [-5.28, 9.54, 36.66], [-0.92, 2.28, 35.11], [-5.24, 4.22, 35.07], [0.15, 4.21, 33.2], [-4.34, 6.34, 33.27], [-2.15, 5.33, 31.7], [-6.92, 6.2, 31.74], [2.34, 6.43, 31.07], [-2.17, 10.43, 52.67], [-3.65, 11.45, 50.6], [-0.47, 9.86, 50.6], [-0.98, 7.43, 49.17], [-3.14, 3.16, 49.17], [-1.02, 2.04, 47.59], [-5.28, 4.22, 47.58], [-2.07, 10.61, 46.03], [2.21, 8.47, 46.03], [-4.21, 11.68, 44.47], [0.07, 9.54, 44.47], [-1.0, 7.41, 42.91], [-3.14, 3.13, 42.91], [-3.14, 8.47, 41.34], [-5.28, 4.2, 41.34], [-2.07, 10.61, 39.78], [2.21, 8.47, 39.78], [-4.21, 11.68, 38.22], [0.07, 9.54, 38.22], [-1.0, 7.41, 36.66], [-3.14, 3.13, 36.66], [-3.18, 8.47, 35.03], [1.12, 6.22, 35.1], [-2.05, 10.63, 33.57], [2.12, 8.58, 33.97], [-4.09, 12.26, 32.44], [-0.17, 8.9, 32.17], [-2.27, 2.32, 31.13]], "largest_force_eV_per_A": 0.053}, "notes_on_the_results": {"warnings": ["r²SCAN all but closes LaP's gap, so its edges are less sure.", "The slab of InSb carries a field, by which its levels are put 0.26 eV higher at the interface than in its middle. The values are less sure for that.", "InSb's bare levels, and so the dipole, are those of its partly filled plane, and may be far from a real surface's. So may the line-up, where the crystals hardly bond.", "r²SCAN inverts InSb's bands, at least with spin–orbit coupling, so its shifts are those of its p and s levels at Γ, which were told apart once beforehand. Its edges are less sure for that.", "In r²SCAN's narrower gaps the two crystals' bands overlap, so charge that passes between them may make the offsets too small.", "The joined cell has rearranged, moving an atom of Sb in InSb by 1.6 Å, and another search could end elsewhere.", "Alone, the slab of InSb has rearranged, moving an atom of Sb by 3.7 Å. Its bare levels are that slab's, and the work is measured against it."]}, "run_times": ["structure search with the learned potential PET-MAD and D3 (136 atoms): 272 s on 16 vCPUs (AMD EPYC).", "r²SCAN+rVV10 potentials and edges of a bulk crystal in our DFT code, 2 runs (2 atoms): 5 s each on 16 vCPUs (AMD EPYC).", "HSE06 band edges of a bulk crystal in our DFT code, 2 runs (2 atoms): 6 s each on 16 vCPUs (AMD EPYC).", "r²SCAN+rVV10 relaxation of a slab in our DFT code, 5 runs (56 to 136 atoms): 55 to 549 s each on 16 vCPUs (AMD EPYC, Intel Xeon).", "r²SCAN+rVV10 single point of a slab in our DFT code, 5 runs (56 to 136 atoms): 18 to 183 s each on 16 vCPUs (AMD EPYC, Intel Xeon)."]}